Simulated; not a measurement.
{"film": "amorphous Ga–Zn oxide (Ga:Zn = 1:5)", "defect": "an oxygen vacancy", "series": "Oxygen vacancies in amorphous Ga–Zn oxide (Ga:Zn = 1:5), from site to site", "method": "Plane-wave PAW DFT in our DFT code, at the one k-point (¼, ¼, ¼) and at the film's own fixed lattice. r²SCAN found the structures, with the middle of a smooth cutoff at 330 eV in the searches and then at 540 eV. HSE06, DD-PBE0 and HISS are single points at those structures, at 510 eV. DD-PBE0 has 1/ε∞ = 0.288 of exact exchange, by the film's calculated ε∞, and HISS is a double range-separated hybrid. An even number of electrons was relaxed without spin, and then tested for a lower magnetic state in r²SCAN, but in the hybrids only at saddles with a narrow gap. \"HSE06, relaxed\" is no single point, but has each structure converged again in HSE06. At each charge DFT relaxed starting structures about the site, and for a full shell that stayed there a learned potential proposed more. The lowest form at the site was taken, which needn't be the lowest in the cell. Where hops were searched, it then settled, step by step, into any lower minimum that it reaches with its electrons kept, either over less than 0.2 eV or, if that minimum is no hop away, by a way no higher than its lowest hop. Values are for the settled form unless they say otherwise. A vacancy lies at that O site of the perfect film which is left over when all O are matched to those by the least movement, so it can move while trapped electrons stay on some of the same metals. An ionised one often settles at another site, and its main level then includes that move. Annealing, which wasn't done, would let an ionised one find lower sites and the glass close up further about it, and so raise its levels. A hop moves an O or H by over 1.5 Å to another site, or changes what an H is bonded to. It keeps any trapped electrons at every minimum and saddle on its way, and in r²SCAN has a barrier back of at least 0.15 eV. Its barrier is r²SCAN's highest saddle over the start, with no zero-point energy or correction for images. Where it has several, those within 0.1 eV of that one were tested too, and some lower ones, as where its prefactor is large. Its rate adds the waiting time over any of them that lengthens the wait by a quarter or more in some method. An untested one may still be the slowest. A rate is along that one way, and counts no time in any minimum but the start. A hop's end may fall further. A single hop may be undone, so these aren't the activation energies of diffusion. Climbing-image nudged elastic bands (NEBs) ran towards the likeliest neighbouring minima. A saddle was sought at each hump, and any that converged was relaxed down both sides, until saddles, or NEBs with no hump, joined the two ends, or a few rounds had run. The lowest hops found are given, with each sort of end in turn. Rates are from harmonic transition-state theory with quantum modes and no thermal expansion, times Skodje and Truhlar's tunnelling factor for a parabolic barrier. A prefactor is one saddle's rate divided by exp(−barrier/kT), so it includes the zero-point energy, which the barrier leaves out. Every method's rate has r²SCAN's prefactor, in which any other mode within 15 cm⁻¹ of zero counts as 15. The modes are the whole cell's, at the lower cutoff. Structures and charges are r²SCAN's. In, Ga and Zn count as bonded to O within 2.65, 2.35 and 2.5 Å, and to H within 2.45, 2.2 and 2.25. A bond to O is broken or made if it passes that by 0.15 Å on both sides. Coordinates are in Å from the O, the vacant site, the H or the middle of two H.", "film's_making": "The film is modelled by 7 cubic, periodic and stoichiometric cells of 150 atoms, with no surface and no hydrogen of their own. A learned potential cooled each from a melt, at 30 K/ps from 1,900 to 700 K, at no pressure. Most compositions were cooled more slowly, but those like this one then tend to crystallise. 1 more of this film's cells was dropped for beginning to crystallise. r²SCAN relaxed the cells to zero pressure, though a cube keeps a shear stress of about 1 GPa, and aged them: it put a vacancy (neutral, and +2) or a proton at each O, or a hydride beside each metal atom, relaxed, undid that and relaxed again, and kept any form that was over 0.04 eV lower with no O–O or metal–metal bond. A wider search can still find lower ones. A sputtered or ALD film isn't made so, and its structure may differ.", "known_errors": "At 34 sites r²SCAN's search was repeated with twice the effort and another seed. Of their 50 lowest barriers, 37 stayed within 0.05 eV. The rest moved by a median of 24%, and three several-fold, mostly as the defect began in another form. At the full cutoff and with opposite finite differences, 12 hops' r²SCAN prefactors moved by 0.08 of a decade (root mean square; 20%), but the harmonic approximation itself wasn't tested. Converged again in cells eight times as large, in r²SCAN at the lower cutoff, 61 barriers moved by 0.10 eV (root mean square; 12% of their mean), and most where the defect rearranges the film widely. Nine more had saddles whose filled level lay over r²SCAN's conduction edge or within 0.3 eV of it, and at least four of those ionised. Even with their electrons kept at the defect, the nine fell by 25% on average (17% in HSE06 at those structures), and two by over 75%. At the same structures, 31 r²SCAN barriers differed in VASP by 0.05 eV (root mean square; 6%). Against the RPA at the same structures, 36 barriers of defects with H were on average 12% lower in r²SCAN, and 7 to 8% in HSE06 and DD-PBE0, while HISS's scattered by 12%. For 24 of bare vacancies, the root mean square difference was 5% in HSE06 and DD-PBE0, 10% in r²SCAN and 14% in HISS. ", "lab_check": "We found no measured barrier or rate that is known to be this defect's, so these values are unchecked. Models of films' anneals and transistors' drift that were built on like calculations have missed their tests against measurements.", "cell": {"atoms": "Ga12 Zn60 O78", "side_Å": 12.43, "film's_density_g/cm³": 5.27}, "site": "cell 1, site 86 (Ga2Zn), an O that was chosen at random, apart from its cell's others", "charges": [{"charge": "+2", "start": {"vacant_O_site_in_the_perfect_film,_which_isn't_the_chosen_one": {"its_metals_(and_how_many_O_each_has)": "Ga at 1.86 Å (4 O), Zn at 1.93 Å (4 O), Zn at 2.10 Å (4 O), Zn at 2.19 Å (4 O)", "Bader_charge_e": -1.32, "electron's_potential_energy_over_the_mean_at_O_eV": -0.25}}, "search": "23 relaxations at neighbouring places, 93 NEBs and 98 saddles", "hops": [{"hop": "the vacancy moves", "saddles_on_the_way": 2, "film's_change": {"furthest_move": "O by 1.76 Å", "move_over_0.5_Å": "4 O and 5 Zn", "bonds_broken": "4 Zn–O", "bonds_made": "4 Zn–O"}, "saddle": {"its_unstable_mode_moves_most": "O", "moving_O's_metals": "Ga at 1.80 Å (4 O), Zn at 1.89 Å (4 O)", "atoms_within_3.5_Å_of_the_moving_O_xyz": "O 0.00 0.00 0.00; Ga 0.06 -1.74 -0.47; Zn -1.48 0.68 0.96; Zn 1.67 1.44 1.72; O 1.75 -2.31 -0.07; O -1.26 2.66 0.81; O -1.20 -2.80 0.35; Zn -0.28 0.80 -3.01; O -3.23 0.25 0.28; O -1.77 1.68 -2.25; O 3.00 0.12 1.54; Zn -2.99 0.22 -1.54; Ga 2.62 -1.65 1.41; O -0.28 -2.77 -2.08", "imaginary_wavenumber_cm⁻¹": 97}, "end": {"metals_about_the_emptied_site": "GaZn3"}, "end_over_the_start_eV": {"r²SCAN": 0.41, "HSE06": 0.41, "DD-PBE0": 0.43, "HISS": 0.44, "HSE06, relaxed": 0.41}, "barrier_eV": {"r²SCAN": 0.64, "HSE06": 0.65, "DD-PBE0": 0.66, "HISS": 0.65, "HSE06, relaxed": 0.64}, "barrier's_range_across_methods": {"eV": 0.02, "percent_of_their_mean": 4}, "zero-point_change_eV": 0.02, "rates": {"100 °C": {"prefactor_THz": 2.9, "log10_of_the_rate_per_second": {"r²SCAN": 3.8, "HSE06": 3.7, "DD-PBE0": 3.5, "HISS": 3.7, "HSE06, relaxed": 3.8}, "range_in_decades": 0.3}, "250 °C": {"prefactor_THz": 3.3, "log10_of_the_rate_per_second": {"r²SCAN": 6.4, "HSE06": 6.3, "DD-PBE0": 6.1, "HISS": 6.3, "HSE06, relaxed": 6.3}, "range_in_decades": 0.2}, "400 °C": {"prefactor_THz": 3.6, "log10_of_the_rate_per_second": {"r²SCAN": 7.8, "HSE06": 7.7, "DD-PBE0": 7.6, "HISS": 7.7, "HSE06, relaxed": 7.7}, "range_in_decades": 0.2}}}, {"hop": "the vacancy moves", "saddles_on_the_way": 2, "film's_change": {"furthest_move": "O by 2.14 Å", "move_over_0.5_Å": "3 O and 3 Zn", "bonds_broken": "4 Zn–O", "bonds_made": "4 Zn–O"}, "saddle": {"its_unstable_mode_moves_most": "O", "moving_O's_metals": "Ga at 1.80 Å (4 O), Zn at 1.92 Å (4 O), Zn at 2.50 Å (5 O)", "atoms_within_3.5_Å_of_the_moving_O_xyz": "O 0.00 0.00 0.00; Ga 0.20 -1.73 -0.44; Zn -1.20 1.39 -0.55; Zn 1.98 1.10 1.05; O 0.41 2.01 1.77; Zn 0.10 0.51 2.88; O 1.02 -2.54 1.03; O 0.16 2.60 -1.52; O 1.45 -2.25 -1.71; O -1.26 -2.78 -0.98; Zn 1.26 1.62 -2.63; O -2.70 1.03 -1.79; O 2.02 -0.08 2.78", "imaginary_wavenumber_cm⁻¹": 62}, "end": {"metals_about_the_emptied_site": "GaZn3"}, "end_over_the_start_eV": {"r²SCAN": 0.21, "HSE06": 0.17, "DD-PBE0": 0.18, "HISS": 0.15, "HSE06, relaxed": 0.17}, "barrier_eV": {"r²SCAN": 0.68, "HSE06": 0.7, "DD-PBE0": 0.71, "HISS": 0.67, "HSE06, relaxed": 0.7}, "barrier's_range_across_methods": {"eV": 0.04, "percent_of_their_mean": 6}, "zero-point_change_eV": 0.03, "rates": {"100 °C": {"prefactor_THz": 1.3, "log10_of_the_rate_per_second": {"r²SCAN": 2.9, "HSE06": 2.7, "DD-PBE0": 2.5, "HISS": 3.1, "HSE06, relaxed": 2.7}, "range_in_decades": 0.6}, "250 °C": {"prefactor_THz": 1.6, "log10_of_the_rate_per_second": {"r²SCAN": 5.6, "HSE06": 5.5, "DD-PBE0": 5.3, "HISS": 5.8, "HSE06, relaxed": 5.5}, "range_in_decades": 0.4}, "400 °C": {"prefactor_THz": 1.8, "log10_of_the_rate_per_second": {"r²SCAN": 7.1, "HSE06": 7.0, "DD-PBE0": 6.9, "HISS": 7.2, "HSE06, relaxed": 7.0}, "range_in_decades": 0.3}}}, {"hop": "the vacancy moves", "saddles_on_the_way": 2, "film's_change": {"furthest_move": "O by 2.85 Å", "move_over_0.5_Å": "2 O, 5 Zn and 1 Ga", "bonds_broken": "6 Zn–O", "bonds_made": "5 Zn–O"}, "saddle": {"its_unstable_mode_moves_most": "O", "moving_O's_metals": "Zn at 1.81 Å (3 O), Ga at 1.81 Å (4 O), Zn at 2.26 Å (5 O)", "atoms_within_3.5_Å_of_the_moving_O_xyz": "O 0.00 0.00 0.00; Zn -0.11 1.58 0.88; Ga 0.71 -1.60 0.46; Zn 2.00 0.56 -0.89; O 1.32 2.41 -0.23; O 0.10 -2.56 -1.03; O 2.49 -1.29 0.06; O -2.20 -0.45 -1.85; Zn -2.88 0.45 -0.11; O 0.33 -2.25 2.11; Ga -1.58 -2.14 -1.61; O 2.10 -0.54 -2.64; O -0.89 2.39 2.35", "imaginary_wavenumber_cm⁻¹": 110}, "end": {"metals_about_the_emptied_site": "Zn4"}, "end_over_the_start_eV": {"r²SCAN": -0.28, "HSE06": -0.3, "DD-PBE0": -0.3, "HISS": -0.37, "HSE06, relaxed": -0.3}, "barrier_eV": {"r²SCAN": 0.82, "HSE06": 0.87, "DD-PBE0": 0.9, "HISS": 0.92, "HSE06, relaxed": 0.87}, "barrier's_range_across_methods": {"eV": 0.09, "percent_of_their_mean": 11}, "zero-point_change_eV": 0.02, "rates": {"100 °C": {"prefactor_THz": 4.2, "log10_of_the_rate_per_second": {"r²SCAN": 1.5, "HSE06": 0.8, "DD-PBE0": 0.5, "HISS": 0.2, "HSE06, relaxed": 0.8}, "range_in_decades": 1.3}, "250 °C": {"prefactor_THz": 4.9, "log10_of_the_rate_per_second": {"r²SCAN": 4.7, "HSE06": 4.3, "DD-PBE0": 4.0, "HISS": 3.8, "HSE06, relaxed": 4.3}, "range_in_decades": 0.9}, "400 °C": {"prefactor_THz": 5.3, "log10_of_the_rate_per_second": {"r²SCAN": 6.6, "HSE06": 6.2, "DD-PBE0": 6.0, "HISS": 5.8, "HSE06, relaxed": 6.2}, "range_in_decades": 0.7}}}]}, {"charge": "0", "start": {"vacant_O_site_in_the_perfect_film": {"its_metals_(and_how_many_O_each_has)": "Ga at 1.80 Å (4 O), Ga at 1.82 Å (4 O), Zn at 1.96 Å (4 O)", "Bader_charge_e": -1.32, "electron's_potential_energy_over_the_mean_at_O_eV": -0.35}, "trapped_electrons": {"in_a_bond_whose_level_is_mixed_with_r²SCAN's_highest_valence_state,_or_lies_under_it": "Ga with 3 O (and gains 0.53 e), Ga with 3 O (and gains 0.62 e)", "closest_of_those_metals": "Ga–Ga at 2.59 Å, against 3.13 in the perfect film"}}, "search": "11 relaxations at neighbouring places, 20 NEBs and 15 saddles", "ionising": "It can give electrons to the conduction band. In r²SCAN the lowest such way found has its top 1.37 eV over the start. That is only an upper bound, and has no rate, since the band lies well over its true edge at this k-point. That way is lower than any hop that was found at this charge, so in r²SCAN it would probably ionise first.", "hops": [{"hop": "the vacancy moves", "saddles_on_the_way": 1, "film's_change": {"furthest_move": "O by 2.67 Å", "move_over_0.5_Å": "2 O, 1 Ga and 3 Zn", "bonds_broken": "5 Zn–O", "bonds_made": "1 Ga–O and 6 Zn–O"}, "saddle": {"its_unstable_mode_moves_most": "O", "moving_O's_metals": "Ga at 1.83 Å (4 O), Ga at 1.85 Å (3 O)", "atoms_within_3.5_Å_of_the_moving_O_xyz": "O 0.00 0.00 0.00; Ga 0.69 -0.01 1.69; Ga -0.42 -1.73 -0.51; Zn 2.14 -1.31 -0.74; O -0.54 1.18 2.44; O -1.96 -2.17 0.43; Zn -2.16 1.47 1.40; O 2.25 1.02 1.80; O 2.77 0.40 -1.45; Zn 2.77 1.77 0.02; O 0.89 -1.29 2.97; O -1.38 -2.28 -2.12; Zn 0.93 2.59 2.15", "imaginary_wavenumber_cm⁻¹": 122}, "end": {"trapped_electrons": {"of_the_highest_filled_level": "Ga with 3 O has 24% (and gains 0.83 e), Zn with 3 O has 13% (and gains 0.24 e)", "closest_of_those_metals": "Ga–Zn at 2.61 Å, against 4.68 in the perfect film"}, "metals_about_the_emptied_site": "GaZn3"}, "end_over_the_start_eV": {"r²SCAN": 1.18, "HSE06": 1.24, "DD-PBE0": 1.27, "HISS": 1.41, "HSE06, relaxed": 1.24}, "barrier_eV": {"r²SCAN": 1.6, "HSE06": 1.74, "DD-PBE0": 1.81, "HISS": 2.06, "HSE06, relaxed": 1.74}, "barrier's_range_across_methods": {"eV": 0.46, "percent_of_their_mean": 26}, "zero-point_change_eV": -0.04, "rates": {"100 °C": {"prefactor_THz": 8.0, "log10_of_the_rate_per_second": {"HSE06": -10.6, "DD-PBE0": -11.6, "HISS": -14.9, "HSE06, relaxed": -10.5}, "range_in_decades": 4.4}, "250 °C": {"prefactor_THz": 6.7, "log10_of_the_rate_per_second": {"HSE06": -4.0, "DD-PBE0": -4.7, "HISS": -7.0, "HSE06, relaxed": -3.9}, "range_in_decades": 3.1}, "400 °C": {"prefactor_THz": 6.2, "log10_of_the_rate_per_second": {"HSE06": -0.2, "DD-PBE0": -0.8, "HISS": -2.6, "HSE06, relaxed": -0.2}, "range_in_decades": 2.4}}, "notes": ["At the saddle, in r²SCAN, the highest filled level lies over the conduction edge or within 0.3 eV of it, so in a larger cell the band may take its electrons."]}]}], "note_on_the_runs": "A run of rough relaxations has up to four, with the time of all and the steps of the longest.", "run_times": ["rough r²SCAN relaxations of a search, in our DFT code, 6 runs (149 atoms): 15 to 24 s each on one H200.", "rough r²SCAN bands, with their saddles and descents, in our DFT code, 38 runs (149 atoms): 9 to 64 s each on one H200.", "rough r²SCAN relaxations of a search, in our DFT code, 3 runs (149 atoms): 337 to 429 s each on 8 vCPUs (AMD EPYC).", "rough r²SCAN bands, with their saddles and descents, in our DFT code, 75 runs (149 atoms): 111 to 2,113 s each on 8 vCPUs (AMD EPYC, Intel Xeon).", "rough r²SCAN relaxations of a search, in our DFT code, 3 runs (149 atoms): 463 to 667 s each on 4 vCPUs (AMD EPYC).", "r²SCAN saddle search and single point, in our DFT code, 5 runs (149 atoms): 196 to 755 s each on 8 vCPUs (AMD EPYC, Intel Xeon).", "single points in HSE06, DD-PBE0, HISS, with the search for lower states, in our DFT code, 5 runs (149 atoms): 35 to 76 s each on one H100.", "HSE06 saddle search and single point, in our DFT code, 3 runs (149 atoms): 21 to 22 s each on one H100.", "r²SCAN relaxation and single point, in our DFT code, 4 runs (149 atoms): 159 to 358 s each on 8 vCPUs (AMD EPYC, Intel Xeon).", "HSE06 relaxation and single point, in our DFT code, 2 runs (149 atoms): 22 to 28 s each on one H100.", "the whole cell's rough r²SCAN force constants, by finite differences, in our DFT code, 4 runs (149 atoms): 131 to 164 s each on one H100.", "single points in HSE06, DD-PBE0, HISS, with the search for lower states, in our DFT code, 3 runs (149 atoms): 34 to 78 s each on one H200.", "HSE06 relaxation and single point, in our DFT code, 2 runs (149 atoms): 18 to 20 s each on one H200.", "HSE06 saddle search and single point, in our DFT code (149 atoms): 24 s on one H200.", "the whole cell's rough r²SCAN force constants, by finite differences, in our DFT code, 2 runs (149 atoms): 125 to 137 s each on one H200."]}